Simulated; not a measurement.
{"formula": "KEu4F10", "space_group": "I4/m", "property": "Bader charges", "method": {"name": "r²SCAN, with Bader's analysis of the density", "program": "our DFT code", "known_error": "In our tests on over 100 crystals, our DFT code's and VASP's mean charges of an element differed by 0.01 e in the median, and by about 0.3 e at most, in perchlorates, where our DFT code's match a calculation with all the electrons."}, "notes": ["A Bader charge is not an oxidation state: in a salt it's usually smaller, and in an alloy it also counts how the atoms share the space.", "Our own script averages the atoms' charges, and gives any maximum of the density on a bond between two like atoms of a non-metal or metalloid to those atoms.", "Electrons between the atoms, as in an electride, count as an atom's unless the density has a maximum there.", "The remaining notes are on the crystal's structure and ground state.", "r²SCAN puts Eu's filled 4f levels too high, which narrows the gap of a compound of divalent Eu or closes it, and its volume can be 5% too small.", "Without a U, r²SCAN can turn an insulating oxide or halide with moments into a metal.", "r²SCAN can choose the wrong magnetic order in a metal."], "caution": "The crystal's structure or ground state is in some doubt; see the notes after the results.", "structure": {"cell": {"a": 9.136, "c": 5.79}, "sites": [["K", "2a", 0, 0, 0], ["Eu", "8h", 0.2017, 0.3976, 0], ["F", "4d", 0, 0.5, 0.25], ["F", "16i", 0.1031, 0.2122, 0.2632]], "relaxed_in": "r²SCAN", "starting_structure": "a guess, made by putting other elements into another crystal's structure, and relaxing or resizing it with learned potentials"}, "values": {"mean_charges_e": {"K": 0.89, "Eu": 1.87, "F": -0.84}, "mean_basin_volumes_Å3": {"K": 17.5, "Eu": 17.3, "F": 15.3}}, "ground_state": {"method": "r²SCAN", "program": "our DFT code", "energy_above_hull_meV_per_atom": 0, "magnetic_order": "ferromagnetic", "kind_of_order_is_decided_in_this_method": false}, "notes_on_the_results": {"notes": ["The remaining notes are on the crystal's structure and ground state.", "The magnetic order is undecided, since the lowest states are too close to rank with confidence.", "The ground state's Fermi level lies less than 0.1 eV below a gap of about 1.5 eV, with 1 hole between them for every 15 atoms."]}, "run_times": {"this_property": ["Our DFT code, r²SCAN single point with Bader charges (15 atoms, 360 k-points, spin-polarised): 45 s on 16 vCPUs (Intel Xeon)."]}}